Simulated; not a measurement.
{"formula": "Ti8CO3", "space_group": "C2/m", "property": "orbital make-up of the electronic states", "method": {"name": "r²SCAN, with Löwdin's projections of the states", "program": "our DFT code", "known_error": "In our tests on 61 crystals, our DFT code and VASP agreed within 0.05 eV on a centre and 1 point on a share nine times in ten, but another choice of orbitals often changes a share by 10 to 60% of itself, and typically moves a centre by 0.1 eV, or by 0.3 for an early metal's d and 0.7 for a metal's p."}, "notes": ["Our DFT code projects the states on free atoms' orbitals, made orthogonal by Löwdin's method, and our own script averages over energy, so counts and shares are approximate.", "A shell's centre is the mean energy of the middle 80% of its filled states, over all its element's atoms, and its marks are the means around their 10% and 90% points. Its count includes its share of the bonds, so a formally empty shell has one too.", "What a shell has below the lowest energy that is counted, as in the 2s bands of N, O and F, is left out, so its count can be short.", "Energies are from the Fermi level, and states are counted down to −12 eV. A shell may have gaps between its marks, so its centre is a mean and needn't be a level. Weight in a distant band can pull a mark far out, and the centre too.", "Densities of states are of both spins, and are converged to about 5%, except beside narrow peaks and in dips. Those at the Fermi level are averaged over about 0.1 eV, so beside a steep edge they take in its tail.", "The rest of the states lies in shells that aren't named, such as most elements' outer s, or in no orbital, as between the atoms. Most metals' empty p shells aren't projected on, so their neighbours' counts and shares take in part of that weight."], "values": {"filled_shells": {"Ti 3d": {"electrons_per_atom": 2.8, "centre_eV": -1.69, "lower_mark_eV": -6.4, "upper_mark_eV": -0.3}, "C 2p": {"electrons_per_atom": 3.4, "centre_eV": -3.73, "lower_mark_eV": -4.6, "upper_mark_eV": -2.1}, "O 2p": {"electrons_per_atom": 4.9, "centre_eV": -7.18, "lower_mark_eV": -7.9, "upper_mark_eV": -5.8}}, "states_at_the_fermi_level_per_eV_per_atom": 0.5, "mean_states_per_eV_per_atom_in_ranges_from_the_fermi_level": {"−1.5 to 0 eV": 0.89, "−0.3 to 0 eV": 0.77, "0 to 0.3 eV": 0.34, "0 to 1.5 eV": 0.54}, "shares_at_the_fermi_level_percent": {"Ti 3d": 88, "C 2p": 2, "O 2p": 2, "the rest": 7}, "states_at_the_fermi_level_per_eV_per_atom_of_its_element": {"Ti 3d": 0.67, "C 2p": 0.13, "O 2p": 0.044}}, "structure": {"cell": {"a": 9.59, "b": 5.975, "c": 7.051, "beta": 132.84}, "sites": [["Ti", "4i", 0.1993, 0, 0.6673], ["Ti", "4i", 0.2938, 0, 0.329], ["Ti", "8j", 0.0455, 0.2475, 0.8346], ["C", "2a", 0, 0, 0], ["O", "2b", 0, 0.5, 0], ["O", "4f", 0.25, 0.25, 0.5]], "relaxed_in": "r²SCAN", "starting_structure": "a guess, made by putting other elements into another crystal's structure, and relaxing or resizing it with learned potentials"}, "ground_state": {"method": "r²SCAN", "program": "our DFT code", "energy_above_hull_meV_per_atom": 10, "magnetic_order": "none"}, "notes_on_the_results": {"notes": ["Within 1.5 eV of the Fermi level the density of states, per eV and atom and averaged over about 0.1 eV, is highest (1.36) at −1.10 eV. It stays above half of that from −1.33 to −0.08 eV. Within 1.5 eV of the Fermi level it is lowest (0.30) at +0.45 eV."]}, "run_times": {"this_property": ["Our DFT code, r²SCAN single point with density of states (12 atoms, 8×8×8 k-mesh, 15×15×15 k-mesh for the density of states): 40 s on 16 vCPUs (AMD EPYC)."]}}